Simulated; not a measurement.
{"series": "Adsorption of the compounds MF4 on bare α-Al₂O₃(0001)", "what_changes": "the central atom M", "about": "These values are gathered from the members' own records, and the series may have further members that aren't given here. A pair of members is compared in the methods that have both. The methods disagree on it if two put it in opposite orders, each by more than any stated margin, and it's otherwise too close to tell if one is within that margin. Signs are counted likewise. A percentage is null where the mean size is within the margin. Agreement between methods doesn't show that they're right.", "quantities": [{"quantity": "adsorption energy, in eV", "methods_and_checks": ["Plane-wave PAW DFT, with one adsorbate in a periodic slab's cell. A learned potential proposed the poses, r²SCAN+rVV10 relaxed the best, and the other functionals took its lowest structure, which they relaxed again on metals and left as it was elsewhere, so another form may be lower in them. Each value is for the lowest structure found in which the adsorbate stays whole, counted from the clean slab and the free adsorbate, and is negative for binding. A member that reacted in every start, or in effect in its lowest structure, is missing. Reactions weren't searched for and no barrier was calculated, so a member with no remark on a lower product may be only metastable too. Members can also differ in their cell, as each one's coverage shows, and unlike surfaces in their slab's thickness and in how fully they're ended."], "members": [{"member": "CF4", "note": "0.7 per nm²; F bonded to the surface's Al at 2.05 Å; its class is unchecked against measurements", "r²SCAN+rVV10": -0.45, "rev-vdW-DF2": -0.31, "RPBE-D3": -0.21, "HSE06-D3": -0.34, "ωB97M-V": -0.42}, {"member": "SiF4", "note": "0.7 per nm²; Si bonded to the surface's O at 1.66 Å, with 1 Si–F bond much stretched, with 1 Al–O bond of the slab opened; its class is unchecked against measurements; its own record has a doubt", "r²SCAN+rVV10": -2.3, "rev-vdW-DF2": -2.01, "RPBE-D3": -1.83, "HSE06-D3": -2.2, "ωB97M-V": -2.25}, {"member": "SF4", "note": "0.7 per nm²; F bonded to the surface's Al at 1.78 Å, with 1 S–F bond much stretched; the search also met a lower product of a reaction, at -2.05 eV in r²SCAN+rVV10; its class is unchecked against measurements; its own record has a doubt", "r²SCAN+rVV10": -1.98, "rev-vdW-DF2": -1.84, "RPBE-D3": -1.6, "HSE06-D3": -1.66, "ωB97M-V": -1.68}, {"member": "TiF4", "note": "0.7 per nm²; Ti bonded to the surface's O at 2.05 Å, with 3 Ti–F bonds much stretched; its class is unchecked against measurements; its own record has a doubt", "r²SCAN+rVV10": -4.55, "rev-vdW-DF2": -3.98, "RPBE-D3": -3.6, "HSE06-D3": -4.37, "ωB97M-V": -4.33}], "agreement": {"margin": 0.05, "all methods": {"on_each_member's_sign": {"agree": 4, "disagree": 0}, "on_each_pair's_order": {"agree": 6, "disagree": 0}}, "rev-vdW-DF2 against r²SCAN+rVV10": {"on_each_member's_sign": {"agree": 4, "disagree": 0}, "on_each_pair's_order": {"agree": 6, "disagree": 0}, "mean_difference": 0.285, "mean_absolute_difference_as_percent_of_the_mean_size": 12.3, "mean_absolute_difference_in_changes_between_members_as_percent_of_their_mean_size": 11.4}, "RPBE-D3 against r²SCAN+rVV10": {"on_each_member's_sign": {"agree": 4, "disagree": 0}, "on_each_pair's_order": {"agree": 6, "disagree": 0}, "mean_difference": 0.51, "mean_absolute_difference_as_percent_of_the_mean_size": 22.0, "mean_absolute_difference_in_changes_between_members_as_percent_of_their_mean_size": 17.6}, "HSE06-D3 against r²SCAN+rVV10": {"on_each_member's_sign": {"agree": 4, "disagree": 0}, "on_each_pair's_order": {"agree": 6, "disagree": 0}, "mean_difference": 0.177, "mean_absolute_difference_as_percent_of_the_mean_size": 7.7, "mean_absolute_difference_in_changes_between_members_as_percent_of_their_mean_size": 5.8}, "ωB97M-V against r²SCAN+rVV10": {"on_each_member's_sign": {"agree": 4, "disagree": 0}, "on_each_pair's_order": {"agree": 6, "disagree": 0}, "mean_difference": 0.15, "mean_absolute_difference_as_percent_of_the_mean_size": 6.5, "mean_absolute_difference_in_changes_between_members_as_percent_of_their_mean_size": 7.8}}}]}